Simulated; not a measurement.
{"property": "local vibrational modes of a defect", "host": "Hf₀.₅Zr₀.₅O₂ in hafnia's polar orthorhombic form, with Hf and Zr in alternate (001) planes", "formula": "HfZrO4", "defect": "an interstitial O", "symbol": "O_i", "charge": "0", "space_group_of_the_host": "Pc", "series": ["Local modes of an interstitial atom in Hf₀.₅Zr₀.₅O₂ in hafnia's polar orthorhombic form, with Hf and Zr in alternate (001) planes", "Local modes of O_i in Hf₀.₅Zr₀.₅O₂ in hafnia's polar orthorhombic form, with Hf and Zr in alternate (001) planes, by charge", "Local modes of O_i(0) across hosts"], "method": "Every value is calculated by DFT, and not measured, in the plane-wave PAW program VASP 6.6.1, and is in the meta-GGA r²SCAN unless it's under another method's name. The cell has 96 sites, on the lattice of r²SCAN in our DFT code, with one mean-value k-point, a cutoff of 500 eV and the PAW files Hf_sv_GW, O_GW_new and Zr_sv_GW. Each run began with a rough one in PBEsol. The form and spin that it starts from were the lowest at this charge in HSE06, in a search of many sites, shapes and spins in our DFT code, on an earlier build, in which this charge is stable for some Fermi levels. That leaves out states whose carrier spreads into the host's bands. Such a search misses a lower form in about 4% of cases. r²SCAN relaxed that start, and moved the light atom (O#1) by ±0.02 Å along three axes. The other force constants began as the perfect supercell's in r²SCAN, with guessed springs for new bonds. Those that a local mode needs were then calculated, by further moves along it, until at least 95% of it lay along calculated moves. That analysis is by our own code. To compare methods, the screened hybrid HSE06 and the GGAs PBEsol and RPBE were each set to relax the defect in that cell, and to move it there along the highest of those modes, up to three (only the highest of a degenerate set), allowing for a small change in their shape. All keep that one lattice. Each method's own would change its values. There is no dispersion term, spin–orbit coupling, temperature or zero-point expansion of the lattice.", "lab_check": "For modes of heavier atoms, r²SCAN passed a check against 45 measured lines in semiconductors, with none in an oxide. It found no mode for one. Its harmonic values of the rest were 2.0% off on average and 9% at worst, and its changes between defects in one host were 8% off, with the right sign in 269 of the 270 that were over 3%. HSE06 was about 2% off, and PBEsol and RPBE 3 to 4% too low. Over both H and heavier atoms, 45 isotope shifts were 4.6% off. Most of the measured lines were read in abstracts, reviews and tables, and no mode in a gap of the host's bands was among them.", "known_error": "In 95 defects in oxides, nitrides and other crystals with wide gaps, a cell of about twice this size changed local modes by 0.5% on average and 2.6% at most, but for one that relaxed otherwise. A 2×2×2 k-mesh changed those of about 120 defects by 0.2% on average and 3% at most. Harder PAW files at 950 eV changed 115 defects' modes by 0.5% on average and 7% at most. Moving every atom changed three defects' by at most 0.2%. A mode near a band's edge can count as local in one cell and not in another, and one can be missed if it's weakly localised, above all in a gap, or if it lies mostly on a displaced neighbour. Under 1,000 cm⁻¹ HSE06's values, which come from its forces, are now and then rough. ", "definitions": "A local mode here lies outside the perfect crystal's phonon bands (over 1% above their top, or in a gap and 2.5% clear of them), and has at least 30% of its kinetic energy on the light atoms and their neighbours. The defect's other atoms may have modes of their own, which are given apart, and only where they were calculated and lie over 2% above the bands. The point group is that of the atoms within about 3 Å of the defect, to 0.05 Å. Modes that it makes degenerate are given as one, at their mean, since the cell's shape and its k-points can split them, and can lower the point group too. Wavenumbers are harmonic unless they're called anharmonic, and are for each element's commonest isotope. Whether a mode shows in infrared absorption or Raman scattering isn't calculated. A light atom's force constants and own wavenumbers are with every other atom held, along its three principal axes, and aren't lines of a spectrum. Its quartiles are those of the wavenumbers among which its kinetic energy along that axis is shared once all atoms move. Inside the host's bands these are rough, since they rest mostly on the perfect crystal's force constants, and are no sharp lines. A small v is a vacancy.", "notes": ["In the search r²SCAN preferred a somewhat different structure, so in r²SCAN this one may be metastable."], "structure_in_r²SCAN": {"shape": "One O lies 0.77 Å from a 3-fold site of O, with 1 O at 1.45 Å, 2 Zr at 2.09 to 2.14 Å and 1 Hf at 2.70 Å. Of the host's other atoms, these have drawn apart: Zr–O from 2.16 to 2.82 Å.", "point_group": "C1", "atoms_Å": {"O#1": "0.000 0.000 0.000", "O#2": "0.090 -0.466 1.370", "Hf#3": "-0.449 -1.469 -1.412", "Zr#4": "-0.802 1.422 1.415", "Hf#5": "2.156 1.286 -1.201", "Zr#6": "2.001 -1.419 1.395"}, "largest_force_left_eV/Å": 0.007}, "electrons_in_r²SCAN": {"net_spin_μB": 0, "least_gap_within_one_spin_at_the_k_point_eV": 4.45, "energies_of_other_net_spins_above_it_unrelaxed_eV": {"2 μB": 3.9}}, "top_of_the_host's_phonon_bands_in_r²SCAN": "784 cm⁻¹, from the force constants of a perfect cell of 144 sites. Those lack the long-range field of the longest longitudinal optical waves, which may lie higher, or in a gap. Without that field a gap among the optical bands can also close, and a mode in it then isn't listed.", "local_modes": [{"r²SCAN_wavenumber_cm⁻¹": 950, "degeneracy": 1, "lies": "21% above the host's phonon bands", "motion": "It mainly stretches O#2–O#1.", "shares_of_its_kinetic_energy": {"O#1": 0.54, "O#2": 0.44}, "moves_for_a_longest_of_1": {"O#1": "-0.04 0.08 -1.00", "O#2": "0.12 -0.36 0.82"}, "changes_of_bonds_with_those_moves": {"O#1–O#2": 1.87, "O#1–Hf#3": -0.64, "O#1–Zr#4": 0.61, "O#1–Hf#5": -0.43, "O#1–Zr#6": 0.56}, "isotopes_in_r²SCAN": [{"change": "¹⁸O in place of ¹⁶O at O#1", "wavenumber_cm⁻¹": 921, "shift_cm⁻¹": -28.6}, {"change": "¹⁸O in place of ¹⁶O at O#2", "wavenumber_cm⁻¹": 927, "shift_cm⁻¹": -23.3}], "by_method_cm⁻¹": {"r²SCAN": 950, "HSE06": 1051, "PBEsol": 920, "RPBE": 908}, "methods'_range_as_%_of_their_mean": 14.9}], "light_atoms_in_r²SCAN": [{"atom": "O#1", "neighbours_Å": {"O#2": 1.45, "Hf#3": 2.087, "Zr#4": 2.16, "Hf#5": 2.783, "Zr#6": 2.822}, "principal_axes": [{"axis": "0.05 0.16 0.99", "force_constant_eV/Å²": 34.0, "own_wavenumber_cm⁻¹": 761, "quartiles_cm⁻¹": [540, 950, 950]}, {"axis": "-0.01 0.99 -0.16", "force_constant_eV/Å²": 15.0, "own_wavenumber_cm⁻¹": 505, "quartiles_cm⁻¹": [260, 540, 620]}, {"axis": "1.00 0.00 -0.05", "force_constant_eV/Å²": 5.09, "own_wavenumber_cm⁻¹": 294, "quartiles_cm⁻¹": [180, 260, 330]}]}], "bonds_by_method_Å": {"O#1–O#2": {"r²SCAN": 1.45, "HSE06": 1.418, "PBEsol": 1.447, "RPBE": 1.462}}, "host_crystal": {"primitive_cell_Å": ["0.0000 5.0511 0.0000", "-0.0077 0.0000 5.0781", "5.2654 0.0000 -0.0080"], "supercell_matrices": {"96 sites": [[0, 0, 2], [1, 2, 0], [-2, 0, 1]]}}, "run_times": ["r²SCAN relaxation, force constants and local modes, in VASP, in the small cell (97 atoms): 2,668 s on 16 vCPUs (Intel Xeon).", "HSE06 relaxation and displacements, in VASP, in the small cell (97 atoms): 4,069 s on 32 vCPUs (AMD EPYC).", "PBEsol relaxation and displacements, in VASP, in the small cell (97 atoms): 728 s on 16 vCPUs (AMD EPYC).", "RPBE relaxation and displacements, in VASP, in the small cell (97 atoms): 956 s on 16 vCPUs (AMD EPYC).", "r²SCAN single point at another spin, in VASP, in the small cell (97 atoms): 418 s on 16 vCPUs (AMD EPYC)."]}